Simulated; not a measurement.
{"material": "P4/nmm BiOF(001) on Cmcm NaAlF₄(010)", "family": "junctions of semiconductors and insulators", "design": {"substrate": "NaAlF4", "film": "BiOF", "fit": 1}, "method": "One abrupt interface between two stoichiometric slabs in vacuum, at 0 K, with the film strained to the substrate. Indices are on the axes of each space group's standard setting. Each crystal was relaxed beforehand in r²SCAN+rVV10 in VASP. The learned potential PET-MAD ranked its faces and endings, and with D3 chose the arrangement, and but for magnetic metals and some other magnets set the film's thinning and inner displacements and each slab's far face, which DFT holds as they are. r²SCAN+rVV10 in our DFT code (PAW, 480 eV, dipole correction) relaxed up to 6 Å on each side of the interface, and the same atoms of each slab alone, for up to three pairs of endings. The values are those of the pair with the highest work of separation less the cost of its two cuts, which is the potential's less what the bare slabs gain in DFT. Band edges are those of the unstrained bulk crystals in HSE06, plus any spin–orbit shift, lined up by the atoms' potentials in each slab's middle, and followed to the interface along any field there. The spin–orbit shifts of BiOF are HSE06's own, on that build. They're how far the whole zone's edges move, against the mean potential, when the coupling is turned on.", "check_against_measurements": {"summary": "The valence offsets were compared with published measurements on 103 pairs, whatever face was measured, and the conduction offsets on 40, many of them derived from measured gaps. They were 0.91 and 0.93 eV off (root mean square). Half of the valence offsets were within 0.38 eV, but 19 missed by over 1 eV, and the worst by 3.9 eV. Sorted afterwards, those with a face that is said to be made neutral by a partly filled plane, or with a warning of a field, did no better than predicting no change, and those with a gap of over 6 eV were about 1.2 eV off. The work and the dipole are unchecked. About a fifth of the library was added after this comparison: most of its magnets, ordered alloys and semimetals, every crystal of over 24 atoms, and those with Pr, Nd or a noble gas.", "properties": {"valence offset": {"bar": "missed, with a mean error in a change of 0.92 eV, against a bar of 0.35 and 1.76 for predicting no change", "least_change_taken_as_resolved": "0.95 eV"}, "conduction offset": {"bar": "missed, with a mean error in a change of 0.70 eV, against a bar of 0.35 and 1.42 for predicting no change", "least_change_taken_as_resolved": "0.95 eV"}}}, "known_limit": "Our DFT code often warns that a k-mesh, which is shifted off Γ, lacks the crystal's symmetry. For 107 bulk crystals with that warning, the HSE06 gaps were within 0.1 eV of VASP's. Its effect on the slabs is untested.", "warnings": ["Nothing tests how far the two crystals would react in time, or whether this interface could be grown. Other faces, endings or oxygen contents can give very different values."], "caution": "Some of these results are doubtful; see the notes after them.", "substrate": {"formula": "NaAlF4", "space_group": "Cmcm", "lattice_lengths_A": [3.606, 14.765, 5.215], "face": "(010)", "cells_in_the_ending": 1, "outer_planes_before_relaxing": "Na, F₂ at 0.4 Å, AlF at 1.6 Å, F₂ at 2.9 Å", "on_the_relaxed_bare_face": "each element's outermost atom lies at a depth of 0.0 Å for Na, 0.0 Å for F and 1.2 Å for Al", "hse06_gap_eV": 9.29, "r2scan_rvv10_gap_without_spin_orbit_coupling_eV": 7.71, "spin_orbit_coupling_included": false, "bare_ionisation_energy_eV": 9.6, "bare_electron_affinity_eV": 0.31}, "film": {"formula": "BiOF", "space_group": "P4/nmm", "lattice_lengths_A": [3.729, 3.729, 6.179], "face": "(001)", "cells_in_the_ending": 1, "outer_planes_before_relaxing": "F, Bi at 0.8 Å, O₂ at 2.1 Å", "on_the_relaxed_bare_face": "each element's outermost atom lies at a depth of 0.0 Å for F, 0.8 Å for Bi and 2.1 Å for O", "note": "The lattice lengths are the unstrained crystal's, and the bare levels the strained film's.", "hse06_gap_eV": 4.09, "r2scan_rvv10_gap_without_spin_orbit_coupling_eV": 3.78, "spin_orbit_coupling_included": true, "bare_ionisation_energy_eV": 7.47, "bare_electron_affinity_eV": 3.38}, "fit": "4 cells of BiOF(001) on 3 of NaAlF₄(010), with [110] along [001], in 56.4 Å² and 180 atoms; the film is strained by +2.6% and −1.1% in the plane and −0.5% along its normal", "values": {"valence_offset_eV": 2.29, "conduction_offset_eV": -2.92, "work_of_separation_J_per_m2": 0.38, "shortest_distance_across_A": 2.31, "interface_dipole_eV": 0.15, "alignment": "straddling (type I), with the lower conduction edge in BiOF and the higher valence edge in BiOF"}, "standard_errors": {}, "definitions": {"valence_offset_eV": "The film's valence edge less the substrate's.", "conduction_offset_eV": "The film's conduction edge less the substrate's.", "work_of_separation_J_per_m2": "The energy to part the interface into two relaxed slabs, with the film still strained.", "shortest_distance_across_A": "The shortest distance between an atom of the substrate and one of the film.", "interface_dipole_eV": "How far joining raises the film's levels against the substrate's, from where a common vacuum level puts them."}, "search": ["the learned potential PET-MAD, with D3's dispersion, relaxed 32 placings, and has a work of separation of 0.44 J/m² for this one", "NaAlF₄ ends, before relaxing and in one cell of its face, in Na, F₂ at 0.4 Å, AlF at 1.6 Å, F₂ at 2.9 Å", "BiOF ends, before relaxing and in one cell of its face, in F, Bi at 0.8 Å, O₂ at 2.1 Å"], "other_endings": [], "bonding": "shortest distance across 2.31 Å (F–Na, the film's atom first); contacts within 1.17 times their covalent radii and 0.7 Å of both atoms' shortest: F–Na 5.3 per nm² at 2.31–2.33 Å", "structure": {"cell_A": [[0.0, 5.215, 0.0], [-10.819, 0.0, 0.0], [0.0, 0.0, 51.84]], "symbols": "Na F F Al F F F F Al F F Na Na F F Al F F F F Al F F Na Na F F Al F F F F Al F F Na Na F F Al F F F F Al F F Na Na F F Al F F F F Al F F Na Na F F Al F F F F Al F F Na Na F F Al F F F F Al F F Na Na F F Al F F F F Al F F Na Na F F Al F F F F Al F F Na F Bi O O Bi F F Bi O O Bi F F Bi O O Bi F F Bi O O Bi F F Bi O O Bi F F Bi O O Bi F F Bi O O Bi F F Bi O O Bi F F Bi O O Bi F F Bi O O Bi F F Bi O O Bi F F Bi O O Bi F", "substrate_atoms": 108, "positions_from_the_learned_potential_A": [[-5.41, 3.92, 6.58], [-7.21, 0.04, 6.59], [-7.21, 2.58, 6.6], [-3.61, 1.3, 7.8], [-5.41, 1.3, 7.9], [-7.22, 2.6, 9.11], [-7.21, 5.21, 9.1], [-5.41, 3.91, 10.31], [-7.21, 3.91, 10.38], [-7.21, 5.16, 11.64], [-7.21, 2.67, 11.64], [-5.41, 1.3, 11.99], [-7.21, 3.91, 13.61], [-5.41, 0.06, 13.96], [-5.41, 2.55, 13.96], [-5.41, 1.3, 15.22], [-7.21, 1.3, 15.29], [-5.41, 2.61, 16.49], [-5.41, 0.0, 16.49], [-7.21, 3.91, 17.69], [-5.41, 3.91, 17.76], [-5.41, 5.16, 19.02], [-5.41, 2.67, 19.02], [-7.21, 1.3, 19.37], [-5.41, 3.91, 20.99], [-7.21, 0.06, 21.34], [-7.21, 2.55, 21.34], [-3.61, 1.31, 22.61], [-5.41, 1.35, 22.67], [-7.21, 2.44, 24.02], [-7.21, 5.03, 23.73], [-5.4, 3.72, 25.1], [-7.21, 3.91, 25.17], [-3.8, 5.14, 26.44], [-3.37, 2.63, 26.34], [-5.38, 1.51, 26.42], [-1.81, 3.92, 6.58], [-3.61, 0.04, 6.59], [-3.61, 2.58, 6.6], [-0.0, 1.3, 7.8], [-1.8, 1.3, 7.9], [-3.61, 2.6, 9.11], [-3.61, 5.21, 9.1], [-1.8, 3.91, 10.31], [-3.61, 3.91, 10.38], [-3.61, 5.16, 11.64], [-3.61, 2.67, 11.64], [-1.8, 1.3, 11.99], [-3.61, 3.91, 13.61], [-1.8, 0.06, 13.96], [-1.8, 2.55, 13.96], [-1.8, 1.3, 15.22], [-3.61, 1.3, 15.29], [-1.8, 2.61, 16.49], [-1.8, 0.0, 16.49], [-3.61, 3.91, 17.69], [-1.8, 3.91, 17.76], [-1.8, 5.16, 19.02], [-1.8, 2.67, 19.02], [-3.61, 1.3, 19.37], [-1.8, 3.91, 20.99], [-3.61, 0.06, 21.34], [-3.61, 2.55, 21.34], [-10.82, 1.31, 22.6], [-1.8, 1.21, 22.69], [-3.5, 2.66, 23.84], [-3.72, 0.04, 23.91], [-1.8, 4.24, 25.08], [-3.6, 3.92, 25.18], [-10.61, 5.13, 26.43], [-0.24, 2.62, 26.31], [-1.8, 1.02, 26.42], [-9.02, 3.92, 6.58], [-0.0, 0.04, 6.59], [-0.0, 2.58, 6.6], [-7.21, 1.3, 7.8], [-9.02, 1.3, 7.9], [-0.0, 2.6, 9.11], [-0.0, 5.21, 9.1], [-9.02, 3.91, 10.31], [-10.82, 3.91, 10.38], [-10.82, 5.16, 11.64], [-10.82, 2.67, 11.64], [-9.02, 1.3, 11.99], [-10.82, 3.91, 13.61], [-9.02, 0.06, 13.96], [-9.02, 2.55, 13.96], [-9.02, 1.3, 15.22], [-10.82, 1.3, 15.29], [-9.02, 2.61, 16.49], [-9.02, 0.0, 16.49], [-10.82, 3.91, 17.69], [-9.02, 3.91, 17.76], [-9.02, 5.16, 19.02], [-9.02, 2.67, 19.02], [-10.82, 1.3, 19.37], [-9.02, 3.91, 20.99], [-10.82, 0.06, 21.34], [-10.82, 2.55, 21.34], [-7.21, 1.28, 22.61], [-9.01, 1.35, 22.68], [-0.11, 2.67, 23.83], [-10.7, 0.05, 23.91], [-9.02, 3.73, 25.08], [-0.01, 3.92, 25.16], [-7.21, 0.14, 26.13], [-7.22, 2.83, 26.58], [-9.05, 1.49, 26.36], [-1.89, 2.56, 45.26], [-10.1, 2.18, 44.44], [-0.61, 1.01, 43.14], [-0.61, 3.62, 43.13], [-1.98, 2.26, 41.86], [-10.01, 2.43, 40.98], [-1.95, 2.33, 39.13], [-10.05, 2.34, 38.28], [-0.59, 1.03, 36.99], [-0.59, 3.64, 36.99], [-1.94, 2.34, 35.7], [-10.06, 2.34, 34.85], [-2.02, 2.57, 32.96], [-10.04, 2.39, 32.1], [-0.57, 1.1, 30.76], [-0.62, 3.67, 30.78], [-1.97, 2.31, 29.55], [-9.61, 1.95, 28.56], [-7.3, 2.56, 45.26], [-4.69, 2.18, 44.44], [-6.02, 1.01, 43.14], [-6.02, 3.62, 43.13], [-7.39, 2.26, 41.86], [-4.6, 2.43, 40.98], [-7.36, 2.33, 39.13], [-4.65, 2.34, 38.28], [-6.0, 1.03, 36.99], [-6.0, 3.64, 36.99], [-7.35, 2.34, 35.7], [-4.65, 2.34, 34.85], [-7.59, 2.43, 33.02], [-4.61, 2.36, 32.11], [-5.99, 1.01, 30.94], [-6.01, 3.61, 30.9], [-7.38, 2.25, 29.54], [-4.96, 1.97, 28.64], [-4.59, 5.17, 45.26], [-1.99, 4.79, 44.44], [-3.31, 3.61, 43.14], [-3.31, 1.01, 43.13], [-4.69, 4.87, 41.86], [-1.89, 5.04, 40.98], [-4.65, 4.94, 39.13], [-1.94, 4.95, 38.28], [-3.3, 3.64, 36.99], [-3.3, 1.03, 36.99], [-4.65, 4.95, 35.7], [-1.95, 4.95, 34.85], [-4.32, 4.87, 33.0], [-2.02, 4.87, 32.11], [-3.31, 3.64, 30.8], [-3.3, 1.05, 30.76], [-4.83, 4.99, 29.53], [-1.65, 0.14, 28.56], [-10.0, 5.17, 45.26], [-7.39, 4.79, 44.44], [-8.72, 3.61, 43.14], [-8.72, 1.01, 43.13], [-10.1, 4.87, 41.86], [-7.3, 5.04, 40.98], [-10.06, 4.94, 39.13], [-7.35, 4.95, 38.28], [-8.71, 3.64, 36.99], [-8.71, 1.03, 36.99], [-10.06, 4.95, 35.7], [-7.36, 4.95, 34.85], [-9.96, 4.81, 32.98], [-7.46, 4.87, 32.13], [-8.74, 3.62, 30.8], [-8.72, 1.0, 30.86], [-10.13, 5.02, 29.48], [-7.13, 5.13, 28.84]], "relaxed_positions_A": [[-5.41, 3.92, 6.58], [-7.21, 0.04, 6.59], [-7.21, 2.58, 6.6], [-3.61, 1.3, 7.8], [-5.41, 1.3, 7.9], [-7.22, 2.6, 9.11], [-7.21, 5.21, 9.1], [-5.41, 3.91, 10.31], [-7.21, 3.91, 10.38], [-7.21, 5.16, 11.64], [-7.21, 2.67, 11.64], [-5.41, 1.3, 11.99], [-7.21, 3.91, 13.61], [-5.41, 0.06, 13.96], [-5.41, 2.55, 13.96], [-5.41, 1.3, 15.22], [-7.21, 1.3, 15.29], [-5.41, 2.61, 16.49], [-5.41, 0.0, 16.49], [-7.21, 3.91, 17.69], [-5.41, 3.91, 17.76], [-5.41, 5.16, 19.02], [-5.41, 2.67, 19.02], [-7.21, 1.3, 19.37], [-5.41, 3.91, 20.99], [-7.21, 0.06, 21.34], [-7.21, 2.55, 21.34], [-3.61, 1.31, 22.61], [-5.41, 1.36, 22.67], [-7.21, 2.44, 24.01], [-7.21, 5.03, 23.74], [-5.41, 3.73, 25.1], [-7.22, 3.9, 25.17], [-3.8, 5.12, 26.46], [-3.38, 2.62, 26.32], [-5.39, 1.51, 26.41], [-1.81, 3.92, 6.58], [-3.61, 0.04, 6.59], [-3.61, 2.58, 6.6], [-0.0, 1.3, 7.8], [-1.8, 1.3, 7.9], [-3.61, 2.6, 9.11], [-3.61, 5.21, 9.1], [-1.8, 3.91, 10.31], [-3.61, 3.91, 10.38], [-3.61, 5.16, 11.64], [-3.61, 2.67, 11.64], [-1.8, 1.3, 11.99], [-3.61, 3.91, 13.61], [-1.8, 0.06, 13.96], [-1.8, 2.55, 13.96], [-1.8, 1.3, 15.22], [-3.61, 1.3, 15.29], [-1.8, 2.61, 16.49], [-1.8, 0.0, 16.49], [-3.61, 3.91, 17.69], [-1.8, 3.91, 17.76], [-1.8, 5.16, 19.02], [-1.8, 2.67, 19.02], [-3.61, 1.3, 19.37], [-1.8, 3.91, 20.99], [-3.61, 0.06, 21.34], [-3.61, 2.55, 21.34], [-10.82, 1.31, 22.6], [-1.81, 1.21, 22.68], [-3.5, 2.67, 23.83], [-3.73, 0.05, 23.92], [-1.81, 4.24, 25.09], [-3.6, 3.92, 25.18], [-10.61, 5.11, 26.44], [-0.24, 2.6, 26.29], [-1.8, 0.99, 26.44], [-9.02, 3.92, 6.58], [-0.0, 0.04, 6.59], [-0.0, 2.58, 6.6], [-7.21, 1.3, 7.8], [-9.02, 1.3, 7.9], [-0.0, 2.6, 9.11], [-0.0, 5.21, 9.1], [-9.02, 3.91, 10.31], [-10.82, 3.91, 10.38], [-10.82, 5.16, 11.64], [-10.82, 2.67, 11.64], [-9.02, 1.3, 11.99], [-10.82, 3.91, 13.61], [-9.02, 0.06, 13.96], [-9.02, 2.55, 13.96], [-9.02, 1.3, 15.22], [-10.82, 1.3, 15.29], [-9.02, 2.61, 16.49], [-9.02, 0.0, 16.49], [-10.82, 3.91, 17.69], [-9.02, 3.91, 17.76], [-9.02, 5.16, 19.02], [-9.02, 2.67, 19.02], [-10.82, 1.3, 19.37], [-9.02, 3.91, 20.99], [-10.82, 0.06, 21.34], [-10.82, 2.55, 21.34], [-7.21, 1.28, 22.61], [-9.02, 1.35, 22.68], [-0.12, 2.68, 23.81], [-10.71, 0.07, 23.93], [-9.03, 3.72, 25.07], [-0.01, 3.92, 25.16], [-7.23, 0.13, 26.14], [-7.24, 2.82, 26.57], [-9.06, 1.5, 26.38], [-1.88, 2.57, 45.23], [-10.1, 2.19, 44.41], [-0.6, 1.01, 43.11], [-0.6, 3.62, 43.11], [-1.98, 2.27, 41.83], [-10.0, 2.44, 40.95], [-1.94, 2.34, 39.1], [-10.05, 2.35, 38.25], [-0.59, 1.04, 36.96], [-0.59, 3.65, 36.96], [-1.94, 2.34, 35.68], [-10.06, 2.35, 34.82], [-1.98, 2.53, 32.93], [-10.02, 2.39, 32.09], [-0.55, 1.09, 30.75], [-0.59, 3.67, 30.75], [-1.93, 2.32, 29.53], [-9.66, 1.99, 28.58], [-7.29, 2.57, 45.23], [-4.69, 2.19, 44.41], [-6.01, 1.01, 43.11], [-6.01, 3.62, 43.11], [-7.39, 2.27, 41.83], [-4.59, 2.44, 40.95], [-7.35, 2.34, 39.1], [-4.64, 2.35, 38.25], [-6.0, 1.04, 36.96], [-6.0, 3.65, 36.96], [-7.35, 2.34, 35.68], [-4.65, 2.35, 34.82], [-7.52, 2.39, 33.0], [-4.59, 2.37, 32.09], [-5.97, 1.02, 30.91], [-5.98, 3.63, 30.88], [-7.35, 2.28, 29.53], [-4.95, 2.02, 28.62], [-4.59, 5.18, 45.23], [-1.98, 4.79, 44.41], [-3.31, 3.62, 43.11], [-3.31, 1.02, 43.11], [-4.68, 4.87, 41.83], [-1.89, 5.05, 40.95], [-4.65, 4.95, 39.1], [-1.94, 4.95, 38.25], [-3.29, 3.65, 36.96], [-3.29, 1.04, 36.96], [-4.64, 4.95, 35.68], [-1.94, 4.95, 34.82], [-4.35, 4.88, 32.96], [-1.97, 4.9, 32.08], [-3.28, 3.65, 30.77], [-3.28, 1.06, 30.74], [-4.79, 5.0, 29.52], [-1.65, 0.09, 28.58], [-10.0, 5.18, 45.23], [-7.39, 4.79, 44.41], [-8.72, 3.62, 43.11], [-8.72, 1.02, 43.11], [-10.09, 4.87, 41.83], [-7.3, 5.05, 40.95], [-10.06, 4.95, 39.1], [-7.35, 4.95, 38.25], [-8.7, 3.65, 36.96], [-8.7, 1.04, 36.96], [-10.05, 4.95, 35.68], [-7.35, 4.95, 34.82], [-10.0, 4.86, 32.96], [-7.42, 4.9, 32.11], [-8.71, 3.63, 30.8], [-8.7, 1.01, 30.84], [-10.09, 5.03, 29.47], [-7.15, 5.1, 28.84]], "largest_force_eV_per_A": 0.067}, "notes_on_the_results": {"warnings": ["The comparison with measurements had no search of the whole zone, and took every spin–orbit shift from r²SCAN, so it doesn't test how the edges of BiOF are found here."]}, "run_times": ["structure search with the learned potential PET-MAD and D3 (180 atoms): 380 s on 16 vCPUs (AMD EPYC).", "r²SCAN+rVV10 potentials and edges of a bulk crystal in our DFT code, 2 runs (6 to 12 atoms): 4 to 8 s each on 16 vCPUs (AMD EPYC, Intel Xeon).", "HSE06 band edges of a bulk crystal in our DFT code, 2 runs (6 to 12 atoms): 6 s each on 16 vCPUs (AMD EPYC).", "r²SCAN+rVV10 relaxation of a slab in our DFT code, 3 runs (72 to 180 atoms): 58 to 1,673 s each on 16 vCPUs (Intel Xeon).", "r²SCAN+rVV10 single point of a slab in our DFT code, 3 runs (72 to 180 atoms): 26 to 184 s each on 16 vCPUs (AMD EPYC, Intel Xeon).", "HSE06 band edges of NaAlF₄, at listed points and over the zone, in our DFT code (12 atoms): 11 s on 16 vCPUs (AMD EPYC).", "HSE06 band edges of BiOF, at listed points and over the zone, in our DFT code (6 atoms): 12 s on 16 vCPUs (AMD EPYC).", "HSE06 band edges of BiOF over the zone, without and with spin–orbit coupling, each started from r²SCAN, in our DFT code (6 atoms): 38 s on 16 vCPUs (Intel Xeon)."]}